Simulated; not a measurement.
{"title": "Diffusion of Pt through ε-TaN, as an interstitial", "series": ["Guests in ε-TaN, between the sites", "Pt in conducting nitrides, between the sites"], "method": "Plane-wave PAW DFT in our DFT code, in a neutral periodic cell of the ideal crystal, of fixed size, at 0 K, with no zero-point energy or spin–orbit coupling. The learned potential PET-OMat-S 1.0 proposed starting structures, and gives none of the values. r²SCAN relaxed them with quicker settings: a 2×2×2 k-mesh, a smearing of 0.2 eV, coarser grids, larger cores for a host's late metals, and plane waves that fade out around 390 eV. r²SCAN's energies are single points at those structures, on a 5×4×4 mesh (interpolated from a coarser one) with that cutoff at 570 eV and a search for lower electronic and magnetic states, and are extrapolated from a smearing of 0.1 eV to none. PBEsol, RPBE and optB86b-vdW gave single points on the coarse mesh, with spin only where r²SCAN has moments and with those structures stretched to each one's own lattice, and take r²SCAN's correction for the mesh. Tantalum has 13 valence electrons.", "search": "The potential found 19 forms and tried 123 paths between them. r²SCAN then made 28 relaxations, screened the saddles that could matter by single points, and made 22 climbing-image elastic bands, from bent starts. No saddle's vibrations were calculated. The search lets the guest push out a host atom that stays near, but adds no other defect to the ideal crystal. This is diffusion through the perfect lattice, while in a real film grain boundaries are often much faster.", "definitions": "The migration barrier is the highest saddle of the lowest path found on which the guest can travel without end, over the defect's lowest form. The highest saddle over the guest's own element is the solution energy plus the barrier. The guest comes from face-centred cubic Pt. A relaxation volume is by how much the defect would swell the crystal at a fixed shape (which the bulk modulus also assumes), and directions are on the conventional cell's three axes.", "known_errors": "Interstitials' barriers in compounds haven't been checked against measurements. In tests, a final mesh 1.6 times as dense moved 9 barriers by 0.01 eV on average (0.4% of their size, and 0.03 eV at most), and 21 vacancies' formation energies by 0.03 eV on average (1.4% of their size, and 0.13 eV at most). Cells of twice the size moved 14 barriers by 0.09 eV on average (3.0% of their size, and 0.39 eV at most), and 12 vacancies' formation energies by 0.07 eV on average (2.3% of their size, and 0.29 eV at most). VASP in our DFT code's place moved 7 barriers by 0.01 eV on average (0.3% of their size, and 0.02 eV at most), and 4 vacancies' formation energies by 0.01 eV on average (0.3% of their size, and 0.02 eV at most). The search can miss a lower path or form. Of 53 routes that a test searched again, twice as hard and with other potentials, 4 ended with a saddle or a resting form over 0.1 eV lower, and 2 with one that much higher, by up to 23% of the barrier. ", "host": {"name": "ε-TaN", "structure": "the hexagonal ε phase", "space_group": "P-62m (189)", "r²SCAN lattice constants, Å": [5.201, 5.201, 2.909], "r²SCAN bulk modulus, GPa": 324, "supercell": "270 sites, at least 14.55 Å from their images", "formation energy, eV per atom": {"r²SCAN": -1.35, "PBEsol": -1.34, "RPBE": -0.98, "optB86b-vdW": -1.34}, "r²SCAN mean Bader charges, e": {"Ta": 1.72, "N": -1.72}, "r²SCAN chemical potentials, in eV from the pure elements'": {"Ta-rich": {"Ta": 0.0, "N": -2.7}, "N-rich": {"Ta": -2.7, "N": 0.0}}}, "values": {"migration barrier, eV": {"r²SCAN": 3.23, "PBEsol": 3.07, "RPBE": 2.99, "optB86b-vdW": 3.07}, "solution energy, eV": {"r²SCAN": 7.78, "PBEsol": 7.65, "RPBE": 7.26, "optB86b-vdW": 7.49}, "highest saddle over the guest's own element, eV": {"r²SCAN": 11.01, "PBEsol": 10.72, "RPBE": 10.24, "optB86b-vdW": 10.56}, "directions": "That barrier is for travel along [0 0 1] or any equivalent.", "migration barrier in all three dimensions (an upper bound), eV": {"r²SCAN": 4.06, "PBEsol": 4.0, "RPBE": 3.72, "optB86b-vdW": 3.89}, "with the guest never resting on a host atom's site": {"lowest such form over the lowest of all, eV": {"r²SCAN": 1.82, "PBEsol": 1.79, "RPBE": 1.8, "optB86b-vdW": 1.75}, "migration barrier from that form, eV": {"r²SCAN": 2.04, "PBEsol": 1.77, "RPBE": 1.83, "optB86b-vdW": 1.9}}, "agreement": "r²SCAN, PBEsol, RPBE and optB86b-vdW put the migration barrier from 2.99 to 3.23 eV, a spread of 7% of r²SCAN's value."}, "rates": {"about": "Each is log₁₀ of a rate in s⁻¹, as ν exp(−E/kT) with that functional's energy. ν is 6.2 THz, the frequency in a sine-shaped well of the limiting hop's r²SCAN height, length and mass. That leaves out the entropy and the number of equivalent hops, which can add two or more decades, and an error of 0.1 eV is 0.75 decades at 400 °C.", "one interstitial's passages over the highest saddle": {"100 °C": {"r²SCAN": -30.8, "PBEsol": -28.7, "RPBE": -27.5, "optB86b-vdW": -28.7}, "400 °C": {"r²SCAN": -11.4, "PBEsol": -10.2, "RPBE": -9.6, "optB86b-vdW": -10.2}, "800 °C": {"r²SCAN": -2.4, "PBEsol": -1.6, "RPBE": -1.2, "optB86b-vdW": -1.6}}}, "the lowest form, in r²SCAN": {"form": "The guest is on a site of N, 0.44 Å from its centre. Empty or shared site: Ta (1.6 Å from the guest). An atom of N (2.1 Å from the guest) lies off the sites, 2.05 Å from an atom of Ta. An atom of Ta (2.3 Å from the guest) lies off the sites, 2.02 Å from an atom of N.", "guest's nearest atoms' distances, Å": {"N": [2.15, 2.74], "Ta": [2.35, 2.41, 2.48, 2.52, 2.54]}, "guest's Bader charge, e": -1.21, "guest's Bader volume, Å³": 18.2, "guest's moment, μB": 0.0, "relaxation volume, Å³": 22.0, "atoms around the guest (x y z from it, Å)": "N -0.48 -1.48 -1.47; Ta 1.03 -2.10 -0.21; Ta 0.83 1.76 1.42; Ta -2.04 0.05 1.41; Ta 0.82 1.71 -1.66; Ta -1.94 0.05 -1.63; N 2.38 1.36 -0.15; N -0.32 0.36 2.84; N -2.54 -1.47 -0.09; N -0.25 0.39 -3.10; N 0.22 3.13 -0.14; Ta 0.71 -1.43 2.73; N -2.93 1.27 -0.13; N 2.96 -1.50 -0.14"}, "the highest saddle, in r²SCAN": {"on a hop in which": "an atom of N moves 2.59 Å and the guest moves 1.24 Å", "guest's nearest atoms' distances, Å": {"N": [1.99, 2.1], "Ta": [2.39, 2.4, 2.4, 2.55]}, "guest's Bader charge, e": -0.8, "guest's Bader volume, Å³": 17.7, "guest's moment, μB": 0.0, "relaxation volume, Å³": 23.7, "atoms around the guest (x y z from it, Å)": "N -0.08 -0.40 1.95; N -0.28 0.57 -2.00; Ta -2.30 0.34 -0.56; Ta 0.91 2.16 -0.54; Ta 1.13 -1.80 1.13; Ta 0.77 -1.25 -2.08; N -2.53 -1.21 0.97; N 2.35 1.59 0.97; Ta 0.72 1.76 2.43; Ta -1.95 0.32 2.41; N -0.39 -3.12 0.97; Ta -1.93 -2.69 -0.50; N 3.01 -1.21 0.96; Ta 3.36 0.35 -0.50; N -2.51 -1.20 -1.99; N 2.35 1.59 -1.98"}, "path": {"about": "Energies here are r²SCAN's with the quicker settings, over form A, which is the lowest with the final ones. These hops can be repeated without end, and each round advances the guest by 2.91 Å along [0 0 1] on average.", "forms": {"A": {"energy, eV": 0.0, "form": "The guest is on a site of N, 0.44 Å from its centre. Empty or shared site: Ta (1.6 Å from the guest). An atom of N (2.1 Å from the guest) lies off the sites, 2.05 Å from an atom of Ta. An atom of Ta (2.3 Å from the guest) lies off the sites, 2.02 Å from an atom of N."}, "B": {"energy, eV": 0.93, "form": "The guest is on a site of N, 0.48 Å from its centre. Empty or shared sites: Ta (1.6 Å from the guest), N (3.2 Å from the guest). An atom of N (2.1 Å from the guest) lies off the sites, 2.03 Å from an atom of Ta. An atom of N (2.1 Å from the guest) lies off the sites, 2.03 Å from an atom of Ta. An atom of Ta (2.5 Å from the guest) lies off the sites, 2.08 Å from an atom of N."}, "C": {"energy, eV": 1.86, "form": "The guest lies off the sites, 1.46 Å from the nearest. Empty or shared site: Ta (1.5 Å from the guest). An atom of Ta (2.2 Å from the guest) lies off the sites, 2.0 Å from an atom of N."}}, "hops": [{"from": "A", "to": "B", "in which": "an atom of N moves 2.44 Å", "top, eV": 2.81}, {"from": "B", "to": "A", "in which": "an atom of N moves 2.44 Å", "top, eV": 2.81}, {"from": "A", "to": "C", "in which": "an atom of N moves 2.59 Å and the guest moves 1.24 Å", "top, eV": 3.19}, {"from": "C", "to": "C", "in which": "the guest moves 0.62 Å, an atom of Ta moves 0.58 Å and an atom of Ta moves 0.58 Å", "top, eV": 2.03}, {"from": "C", "to": "A", "in which": "an atom of N moves 2.59 Å and the guest moves 1.24 Å", "top, eV": 3.19}]}, "run_times": ["r²SCAN relaxation of the perfect supercell, in our DFT code (270 atoms): 568 s on 16 vCPUs (AMD EPYC).", "r²SCAN single points at the full cutoff, on the fine mesh with a search for lower electronic states, and on the coarse mesh, in our DFT code, 6 runs (270 to 271 atoms): 78 to 108 s each on one H100.", "single points in PBEsol, RPBE, optB86b-vdW, in our DFT code (270 atoms): 3,895 s on 16 vCPUs (Intel Xeon).", "relaxations of a reference crystal or molecule in each functional, in our DFT code, 8 runs (1 to 6 atoms): 7 to 68 s each on 8 vCPUs (AMD EPYC, Intel Xeon).", "a search for forms and paths with the learned potential PET-OMat-S 1.0, which only proposes structures (271 atoms): 10,988 s on 8 vCPUs (Intel Xeon).", "a stretch of the search for the lowest path, which is many r²SCAN relaxations and elastic bands, in our DFT code, 7 runs (271 atoms): 2,875 to 6,812 s each on 16 vCPUs (AMD EPYC, Intel Xeon).", "a stretch of the search for the lowest path, which is many r²SCAN relaxations and elastic bands, in our DFT code (271 atoms): 1,620 s on one H100.", "single points in PBEsol, RPBE, optB86b-vdW, in our DFT code (271 atoms): 101 s on one H100."]}